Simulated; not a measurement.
{"film": "amorphous In–Ga–Zn oxide (In:Ga:Zn = 2:1:1)", "defect": "one added F", "series": "Added F atoms in amorphous In–Ga–Zn oxide (In:Ga:Zn = 2:1:1), from site to site", "method": "Plane-wave PAW DFT in our DFT code, at the one k-point (¼, ¼, ¼) and at the film's own fixed lattice. r²SCAN found the structures, with the middle of a smooth cutoff at 330 eV in the searches and then at 540 eV. HSE06, DD-PBE0 and HISS are single points at those structures, at 510 eV. DD-PBE0 has 1/ε∞ = 0.267 of exact exchange, by the film's calculated ε∞, and HISS is a double range-separated hybrid. An even number of electrons was relaxed without spin, and then tested for a lower magnetic state in r²SCAN, but not in the hybrids. \"HSE06, relaxed\" is no single point, but has each structure converged again in HSE06. At each charge DFT relaxed starting structures about the site. Where a first round of those gave a form of the wanted sort, with an even number of electrons, a learned potential proposed more. The lowest form of that sort was taken, which needn't be the lowest in the cell. Where hops were searched, it then settled, step by step, into any lower minimum that it reaches with its charge kept, either over less than 0.2 eV or, if that minimum is no hop away, by a way no higher than its lowest hop. The film wasn't annealed about it. Only the ion F⁻ was searched, between the film's atoms or in the place of an O that it pushes out. The first starts lay within about 3.5 Å of the chosen O, and were followed wherever they relaxed to. A hop moves the defect by over 1.5 Å, or changes which anions are bonded to each other. It keeps its charge all the way, and in r²SCAN has a barrier back of at least 0.15 eV. Ways on which the charge leaves for a band weren't aimed at, and don't count. A move of under 2.5 Å counts only if the ion both loses a metal and gains one. Changing places with an O was hardly searched. A hop may only cross the void that it's in, and leaving that can take several times as much, so the lowest doesn't show how mobile it is. A hop's barrier is r²SCAN's highest saddle over the start, with no zero-point energy or correction for images. Where it has several, those within 0.1 eV of that one were tested too, and some lower ones, as where its prefactor is large. Its rate adds the waiting time over any of them that lengthens the wait by a quarter or more in some method. An untested one may still be the slowest. A rate is along that one way, and counts no time in any minimum but the start. A hop's end may fall further. A single hop may be undone, so these aren't the activation energies of diffusion. Climbing-image nudged elastic bands (NEBs) ran towards the likeliest neighbouring minima. A saddle was sought at each hump, and any that converged was relaxed down both sides, until saddles, or NEBs with no hump, joined the two ends, or a few rounds had run. The lowest hops found are given, with each sort of end in turn. Rates are from harmonic transition-state theory with quantum modes and no thermal expansion, times Skodje and Truhlar's tunnelling factor for a parabolic barrier. A prefactor is one saddle's rate divided by exp(−barrier/kT), so it includes the zero-point energy, which the barrier leaves out. Every method's rate has r²SCAN's prefactor, in which any other mode within 15 cm⁻¹ of zero counts as 15. The modes are the whole cell's, at the lower cutoff. Structures and charges are r²SCAN's. A way that was still unjoined after a few rounds of NEBs was dropped, unless those put it under every joined hop, in which case more were run. In, Ga and Zn count as bonded to O, F or N within 2.65, 2.35 and 2.5 Å, and to Cl within 0.35 more. Two anions are bonded within 2.1 Å, or 2.3 with Cl. A metal's count of O leaves out an added O₂. Its bond to O is broken or made if it passes that length by 0.15 Å on both sides.", "film's_making": "The film is modelled by 8 cubic, periodic and stoichiometric cells of 171 atoms, with no surface and no hydrogen of their own. A learned potential cooled each from a melt, at 10 K/ps from 1,900 to 700 K, at no pressure. r²SCAN relaxed the cells to zero pressure, though a cube keeps a shear stress of about 1 GPa, and aged them: it put a vacancy (neutral, and +2) or a proton at each O, or a hydride beside each metal atom, relaxed, undid that and relaxed again, and kept any form that was over 0.04 eV lower with no O–O or metal–metal bond. A wider search can still find lower ones. A sputtered or ALD film isn't made so, and its structure may differ.", "known_errors": "At 14 sites of seven such defects in two compositions, r²SCAN's search was repeated with about twice the starts and paths. Two, of F and Cl in an O's place, found lower starts and hadn't ended. Of the others' 14 lowest barriers, eight stayed within 0.05 eV, and six fell, by 3 to 23%, so a lower hop is often missed. Converged again in cells four times as large, in r²SCAN at the lower cutoff, 13 barriers moved by 0.06 eV (root mean square; 4% of their mean), and one of them by about 20%. Another, which moves 26 atoms, didn't converge there. At the same structures, 94 r²SCAN barriers, none of them O₂'s, differed in VASP by 0.05 eV (root mean square; 4% of their mean), and the oxide ion's by 9%. Against the RPA at the same structures, 131 barriers of F, Cl, N₂ and the oxide ion differed by 8% in r²SCAN, 4% in HSE06, 5% in DD-PBE0 and 14% in HISS (root mean squares, over their mean of 1.3 eV). These defects' prefactors weren't tested, and nor was the harmonic approximation.", "lab_check": "We know of no measured barrier or rate that is surely this defect's, so these values are unchecked.", "cell": {"atoms": "In36 Ga18 Zn18 O99", "side_Å": 13.07, "film's_density_g/cm³": 6.1}, "site": "cell 1, site 106, an O that was chosen at random, apart from its cell's others", "charges": [{"charge": "−1", "start": {"it_is": "a fluoride ion", "its_anions": [{"atom": "F", "its_metals_(and_how_many_O_each_has)": "In at 2.22 Å (5 O), In at 2.23 Å (4 O)", "Bader_charge_e": -0.81}]}, "search": "42 relaxations at neighbouring places, 44 NEBs and 51 saddles, some of which may be the same", "hops": [{"hop": "F moves to another place", "its_move_Å": 2.9, "its_metals": {"kept": "In", "lost": "In", "gained": "In"}, "saddles_on_the_way": 1, "film's_change": {"furthest_move": "F by 2.90 Å", "move_over_0.5_Å": "1 F, 1 O and 2 In", "bonds_broken": "1 In–O", "bonds_made": "1 In–O"}, "saddle": {"its_unstable_mode_moves_most": "F", "its_anions": [{"atom": "F", "its_metals_(and_how_many_O_each_has)": "Ga at 1.98 Å (4 O), In at 2.11 Å (4 O)", "Bader_charge_e": -0.8}], "atoms_within_3.5_Å_of_the_moving_F_xyz": "F 0.00 0.00 0.00; Ga -0.07 -1.35 -1.44; In -0.38 1.92 -0.79; O 0.63 -2.34 -0.04; O -0.67 0.42 -2.33; O -1.25 2.03 1.10; O 1.65 0.47 2.04; Zn 2.39 -1.92 0.51; In -2.77 0.55 1.38; In 0.04 1.53 2.76; O 1.66 2.59 -0.74; O 1.27 -1.17 -2.73; In 2.86 1.43 0.61", "imaginary_wavenumber_cm⁻¹": 112}, "end": {"it_is": "a fluoride ion", "its_anions": [{"atom": "F", "its_metals_(and_how_many_O_each_has)": "In at 2.12 Å (5 O), In at 2.19 Å (4 O)", "Bader_charge_e": -0.78}]}, "end_over_the_start_eV": {"r²SCAN": 0.71, "HSE06": 0.68, "DD-PBE0": 0.68, "HISS": 0.71, "HSE06, relaxed": 0.68}, "barrier_eV": {"r²SCAN": 1.18, "HSE06": 1.09, "DD-PBE0": 1.09, "HISS": 1.04, "HSE06, relaxed": 1.09}, "barrier's_range_across_methods": {"eV": 0.13, "percent_of_their_mean": 12}, "zero-point_change_eV": 0.03, "rates": {"100 °C": {"prefactor_THz": 3.5, "log10_of_the_rate_per_second": {"r²SCAN": -3.3, "HSE06": -2.2, "DD-PBE0": -2.2, "HISS": -1.5, "HSE06, relaxed": -2.2}, "range_in_decades": 1.8}, "250 °C": {"prefactor_THz": 4.2, "log10_of_the_rate_per_second": {"r²SCAN": 1.3, "HSE06": 2.1, "DD-PBE0": 2.1, "HISS": 2.6, "HSE06, relaxed": 2.1}, "range_in_decades": 1.3}, "400 °C": {"prefactor_THz": 4.5, "log10_of_the_rate_per_second": {"r²SCAN": 3.8, "HSE06": 4.5, "DD-PBE0": 4.5, "HISS": 4.8, "HSE06, relaxed": 4.5}, "range_in_decades": 1.0}}}, {"hop": "F moves to another place", "its_move_Å": 3.24, "its_metals": {"kept": "In", "lost": "In", "gained": "In2"}, "saddles_on_the_way": 1, "film's_change": {"furthest_move": "F by 3.24 Å", "move_over_0.5_Å": "1 F and 4 O", "bonds_broken": "1 In–O"}, "saddle": {"its_unstable_mode_moves_most": "F", "its_anions": [{"atom": "F", "its_metals_(and_how_many_O_each_has)": "In at 2.08 Å (4 O), In at 2.08 Å (4 O), In at 2.58 Å (5 O)", "Bader_charge_e": -0.79}], "atoms_within_3.5_Å_of_the_moving_F_xyz": "F 0.00 0.00 0.00; In -1.18 0.67 1.57; In 0.11 -0.91 -1.87; O 0.88 1.51 1.69; O 0.99 1.13 -1.91; O -2.00 -1.23 0.95; In 2.29 1.19 -0.20; O 0.18 -2.56 -0.58; O 2.71 -0.89 -0.44; Ga -1.06 -2.78 0.80; O -2.79 1.47 0.50", "imaginary_wavenumber_cm⁻¹": 91}, "end": {"it_is": "a fluoride ion", "its_anions": [{"atom": "F", "its_metals_(and_how_many_O_each_has)": "In at 2.14 Å (4 O), In at 2.25 Å (4 O), In at 2.27 Å (4 O)", "Bader_charge_e": -0.8}]}, "end_over_the_start_eV": {"r²SCAN": 0.88, "HSE06": 0.9, "DD-PBE0": 0.9, "HISS": 0.95, "HSE06, relaxed": 0.88}, "barrier_eV": {"r²SCAN": 1.58, "HSE06": 1.57, "DD-PBE0": 1.58, "HISS": 1.64, "HSE06, relaxed": 1.57}, "barrier's_range_across_methods": {"eV": 0.07, "percent_of_their_mean": 4}, "zero-point_change_eV": 0.01, "rates": {"100 °C": {"prefactor_THz": 1.0, "log10_of_the_rate_per_second": {"r²SCAN": -9.3, "HSE06": -9.2, "DD-PBE0": -9.4, "HISS": -10.1, "HSE06, relaxed": -9.1}, "range_in_decades": 0.9}, "250 °C": {"prefactor_THz": 1.1, "log10_of_the_rate_per_second": {"r²SCAN": -3.1, "HSE06": -3.1, "DD-PBE0": -3.2, "HISS": -3.7, "HSE06, relaxed": -3.0}, "range_in_decades": 0.7}, "400 °C": {"prefactor_THz": 1.1, "log10_of_the_rate_per_second": {"r²SCAN": 0.3, "HSE06": 0.3, "DD-PBE0": 0.2, "HISS": -0.2, "HSE06, relaxed": 0.3}, "range_in_decades": 0.5}}}], "barriers_of_the_other_hops_that_were_found,_in_r²SCAN_at_the_lower_cutoff_eV": [1.64, 1.98, 2.03, 2.22, 2.3], "notes": ["While its hops were searched, it settled 0.07 eV under the first search's lowest form, in r²SCAN, and they start from there."]}], "note_on_the_runs": "A run of rough relaxations has up to four, with the time of all and the steps of the longest.", "run_times": ["rough r²SCAN relaxations of a search, in our DFT code, 12 runs (172 atoms): 128 to 1,339 s each on 4 vCPUs (AMD EPYC, AMD EPYC 9755, Intel Xeon).", "rough r²SCAN bands, with their saddles and descents, in our DFT code, 44 runs (172 atoms): 377 to 6,633 s each on 4 vCPUs (AMD EPYC, AMD EPYC 9755, Intel Xeon).", "r²SCAN saddle search and single point, in our DFT code, 2 runs (172 atoms): 292 to 451 s each on 8 vCPUs (AMD EPYC, AMD EPYC 9755).", "single points in HSE06, DD-PBE0, HISS, with the search for lower states, in our DFT code, 4 runs (172 atoms): 40 s each on one H100.", "HSE06 saddle search and single point, in our DFT code, 2 runs (172 atoms): 30 to 40 s each on one H100.", "r²SCAN relaxation and single point, in our DFT code, 2 runs (172 atoms): 216 to 395 s each on 8 vCPUs (AMD EPYC, Intel Xeon).", "HSE06 relaxation and single point, in our DFT code, 2 runs (172 atoms): 25 to 27 s each on one H100.", "the whole cell's rough r²SCAN force constants, by finite differences, in our DFT code, 3 runs (172 atoms): 215 to 233 s each on one H100."]}